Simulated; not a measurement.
{"property": "local vibrational modes of a defect", "host": "rutile SnO₂", "formula": "SnO2", "defect": "a vacancy of Sn paired with an interstitial H", "symbol": "v_Sn–H_i", "charge": "-3", "space_group_of_the_host": "P4_2/mnm", "series": ["Local modes of an interstitial H paired with another defect, in rutile SnO₂", "Local modes of v_Sn–H_i in rutile SnO₂, by charge", "Local modes of v_Sn–H_i(-3) across hosts"], "method": "Every value is calculated by DFT, and not measured, in the plane-wave PAW program VASP 6.6.1, and is in the meta-GGA r²SCAN unless it's under another method's name. The cell has 72 sites, on the lattice of r²SCAN in our DFT code, with one mean-value k-point, a cutoff of 500 eV and the PAW files H_GW, O_GW_new and Sn_d. Its charge has a uniform background, and its forces no correction for that. Each run began with a rough one in PBEsol, from neutral atoms, whose mismatch in charge can set off a BRMIX warning there. The form and spin that it starts from were the lowest at this charge in HSE06, in a search of many sites, shapes and spins in our DFT code, on an earlier build, in which this charge is stable for some Fermi levels. That leaves out states whose carrier spreads into the host's bands. Such a search misses a lower form in about 4% of cases. r²SCAN relaxed that start, and moved the light atom (H#1) by ±0.02 Å along three axes. The other force constants began as the perfect supercell's in r²SCAN, with guessed springs for new bonds. Those that a local mode needs were then calculated, by further moves along it, until at least 95% of it lay along calculated moves. That analysis is by our own code. To compare methods, the screened hybrid HSE06 and the GGAs PBEsol and RPBE were each set to relax the defect in that cell, and to move it there along the highest of those modes, up to three (only the highest of a degenerate set), allowing for a small change in their shape. All keep that one lattice. Each method's own would change its values. A stretch's anharmonic levels solve Schrödinger's equation on r²SCAN's curve along that mode alone. That leaves out its coupling to bends, rotation and the neighbours' own motion, which matters most for H between two atoms or in a strong hydrogen bond. There is no dispersion term, spin–orbit coupling, temperature or zero-point expansion of the lattice.", "lab_check": "For modes of H, r²SCAN passed a check against 43 measured lines, mostly stretches, in Si, Ge, III–V and II–VI compounds and oxides. Taking the anharmonic fundamental where one is given, it was 3.3% off on average and 12% at worst, and its changes between defects in one host were 15% off, with the right sign in all 61 that were over 3%. Ten of those stretches have only a harmonic value, which was 5% too high on average. With the same anharmonic shifts, HSE06 was about 4% off (mostly too high), PBEsol 6% (mostly too low) and RPBE 3%. Over both H and heavier atoms, 45 isotope shifts were 4.6% off. Most of the measured lines were read in abstracts, reviews and tables, and no mode in a gap of the host's bands was among them.", "known_error": "In 95 defects in oxides, nitrides and other crystals with wide gaps, a cell of about twice this size changed local modes by 0.5% on average and 2.6% at most, but for one that relaxed otherwise. A 2×2×2 k-mesh changed those of about 120 defects by 0.2% on average and 3% at most. Harder PAW files at 950 eV changed 115 defects' modes by 0.5% on average and 7% at most. Moving every atom changed three defects' by at most 0.2%. A mode near a band's edge can count as local in one cell and not in another, and one can be missed if it's weakly localised, above all in a gap, or if it lies mostly on a displaced neighbour. Under 1,000 cm⁻¹ HSE06's values, which come from its forces, are now and then rough. ", "definitions": "A local mode here lies outside the perfect crystal's phonon bands (over 1% above their top, or in a gap and 2.5% clear of them), and has at least 30% of its kinetic energy on the light atoms and their neighbours. The defect's other atoms may have modes of their own, which are given apart, and only where they were calculated and lie over 2% above the bands. The point group is that of the atoms within about 3 Å of the defect, to 0.05 Å. Modes that it makes degenerate are given as one, at their mean, since the cell's shape and its k-points can split them, and can lower the point group too. Wavenumbers are harmonic unless they're called anharmonic, and are for each element's commonest isotope. Whether a mode shows in infrared absorption or Raman scattering isn't calculated. A light atom's force constants and own wavenumbers are with every other atom held, along its three principal axes, and aren't lines of a spectrum. Its quartiles are those of the wavenumbers among which its kinetic energy along that axis is shared once all atoms move. Inside the host's bands these are rough, since they rest mostly on the perfect crystal's force constants, and are no sharp lines. A small v is a vacancy.", "notes": ["The perfect host's force constants were calculated with the PAW file Sn_d_GW in place of Sn_d.", "The partly guessed force constants suggest a further mode above the host's bands, on the defect's other atoms. It wasn't calculated, and may be false."], "structure_in_r²SCAN": {"shape": "One H lies between the sites, with 1 O at 0.98 Å. A 6-fold site of Sn is empty, 1.16 Å from the H.", "point_group": "C1, but within 0.15 Å of Cs", "atoms_Å": {"H#1": "0.000 0.000 0.000", "O#2": "0.337 -0.334 0.860", "O#3": "-2.050 -0.882 -0.762", "O#4": "-1.538 1.613 -2.478", "Sn#5": "-0.584 0.617 -3.865"}, "largest_force_left_eV/Å": 0.007}, "electrons_in_r²SCAN": {"net_spin_μB": 0, "least_gap_within_one_spin_at_the_k_point_eV": 2.51, "energies_of_other_net_spins_above_it_unrelaxed_eV": {"2 μB": 2.67}}, "top_of_the_host's_phonon_bands_in_r²SCAN": "774 cm⁻¹, from the force constants of a perfect cell of 120 sites. Those lack the long-range field of the longest longitudinal optical waves, which may lie higher, or in a gap. Without that field a gap among the optical bands can also close, and a mode in it then isn't listed.", "local_modes": [{"r²SCAN_wavenumber_cm⁻¹": 3498, "degeneracy": 1, "lies": "352% above the host's phonon bands", "motion": "It mainly stretches O#2–H#1.", "shares_of_its_kinetic_energy": {"H#1": 0.94, "O#2": 0.06}, "moves_for_a_longest_of_1": {"H#1": "-0.34 0.34 -0.88", "O#2": "0.02 -0.02 0.05"}, "changes_of_bonds_with_those_moves": {"H#1–O#2": 1.06}, "direction_of_H#1's_move": "29° from the c axis", "isotopes_in_r²SCAN": [{"change": "D in place of H at H#1", "wavenumber_cm⁻¹": 2547, "shift_cm⁻¹": -951.3, "ratio_of_H's_to_D's": 1.374}, {"change": "¹⁸O in place of ¹⁶O at O#2", "wavenumber_cm⁻¹": 3487, "shift_cm⁻¹": -11.4}], "anharmonic_in_r²SCAN": {"fundamental_cm⁻¹": 3313, "change_from_the_harmonic_%": -5.3, "first_overtone_cm⁻¹": 6435, "fundamental_with_D_cm⁻¹": 2450, "ratio_of_H's_to_D's": 1.353, "change_in_O#2–H#1_in_Å_and_energy_in_eV": ["-0.257 2.846", "-0.128 0.485", "0.000 0.000", "0.128 0.261", "0.257 0.793", "0.385 1.370", "0.513 1.891"]}, "by_method_cm⁻¹": {"r²SCAN": 3498, "HSE06": 3587, "PBEsol": 3349, "RPBE": 3444}, "methods'_range_as_%_of_their_mean": 6.9}, {"r²SCAN_wavenumber_cm⁻¹": 1098, "degeneracy": 1, "lies": "42% above the host's phonon bands", "motion": "H#1 moves across its bond to O#2: a bend, or wag.", "shares_of_its_kinetic_energy": {"H#1": 0.88, "O#2": 0.11}, "moves_for_a_longest_of_1": {"H#1": "-0.62 0.62 0.48", "O#2": "0.05 -0.05 -0.04"}, "direction_of_H#1's_move": "61° from the c axis", "isotopes_in_r²SCAN": [{"change": "D in place of H at H#1", "no_value": "It then mixes with other modes, or no longer counts as local."}, {"change": "¹⁸O in place of ¹⁶O at O#2", "wavenumber_cm⁻¹": 1092, "shift_cm⁻¹": -6.3}], "by_method_cm⁻¹": {"r²SCAN": 1098, "HSE06": 1123, "PBEsol": 1048, "RPBE": 1060}, "methods'_range_as_%_of_their_mean": 6.9}, {"r²SCAN_wavenumber_cm⁻¹": 419, "degeneracy": 1, "lies": "in the gap between the host's phonon bands, from 390 to 452 cm⁻¹", "motion": "It's mostly a motion of other atoms, with under a tenth of its kinetic energy on H#1.", "shares_of_its_kinetic_energy": {"O#2": 0.35, "O#4": 0.32, "Sn#5": 0.07, "H#1": 0.02}, "moves_for_a_longest_of_1": {"H#1": "0.12 -0.02 0.99", "O#2": "0.13 -0.14 0.97", "O#3": "-0.05 0.03 0.07", "O#4": "0.26 -0.21 0.88", "Sn#5": "0.04 -0.04 -0.15"}, "isotopes_in_r²SCAN": [{"change": "D in place of H at H#1", "wavenumber_cm⁻¹": 413, "shift_cm⁻¹": -5.4, "ratio_of_H's_to_D's": 1.013}], "by_method_cm⁻¹": {"r²SCAN": 419, "HSE06": 415, "PBEsol": 408, "RPBE": 415}, "methods'_range_as_%_of_their_mean": 2.5}], "light_atoms_in_r²SCAN": [{"atom": "H#1", "neighbours_Å": {"O#2": 0.982}, "nearest_N_O_or_F_that_it_faces": "O#3, at 2.36 Å from it and 2.94 Å from O#2, with an angle of 117° at the H", "principal_axes": [{"axis": "-0.34 0.34 -0.88", "force_constant_eV/Å²": 42.7, "own_wavenumber_cm⁻¹": 3395, "quartiles_cm⁻¹": [3500, 3500, 3500]}, {"axis": "-0.62 0.62 0.48", "force_constant_eV/Å²": 4.08, "own_wavenumber_cm⁻¹": 1049, "quartiles_cm⁻¹": [1100, 1100, 1100]}, {"axis": "0.71 0.71 0.00", "force_constant_eV/Å²": 0.38, "own_wavenumber_cm⁻¹": 322, "quartiles_cm⁻¹": [200, 280, 330]}], "harmonic_zero_point_energy_saved_by_D_meV": 84}], "bonds_by_method_Å": {"H#1–O#2": {"r²SCAN": 0.982, "HSE06": 0.977, "PBEsol": 0.996, "RPBE": 0.986}, "H#1···O#3": {"r²SCAN": 2.358, "HSE06": 2.403, "PBEsol": 2.321, "RPBE": 2.281}}, "host_crystal": {"primitive_cell_Å": ["0.0000 0.0000 3.2007", "4.7596 0.0000 0.0000", "0.0000 4.7596 0.0000"], "supercell_matrices": {"72 sites": [[-3, 0, 0], [1, -2, 0], [0, 1, 2]]}}, "run_times": ["r²SCAN relaxation, force constants and local modes, in VASP, in the small cell (72 atoms): 3,751 s on 16 vCPUs (AMD EPYC).", "HSE06 relaxation and displacements, in VASP, in the small cell (72 atoms): 2,079 s on 32 vCPUs (Intel Xeon).", "PBEsol relaxation and displacements, in VASP, in the small cell (72 atoms): 540 s on 16 vCPUs (AMD EPYC).", "RPBE relaxation and displacements, in VASP, in the small cell (72 atoms): 608 s on 16 vCPUs (AMD EPYC).", "r²SCAN single point at another spin, in VASP, in the small cell (72 atoms): 298 s on 16 vCPUs (AMD EPYC)."]}